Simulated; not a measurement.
{"material": "Fm-3m AgBr(100) on I-42d AgAlS₂(101)", "family": "junctions of semiconductors and insulators", "design": {"substrate": "AgAlS2", "film": "AgBr", "fit": 1}, "method": "One abrupt interface between two stoichiometric slabs in vacuum, at 0 K, with the film strained to the substrate. Indices are on the axes of each space group's standard setting. Each crystal was relaxed beforehand in r²SCAN+rVV10 in VASP. The learned potential PET-MAD ranked its faces and endings, and with D3 chose the arrangement, and but for magnetic metals and some other magnets set the film's thinning and inner displacements and each slab's far face, which DFT holds as they are. r²SCAN+rVV10 in our DFT code (PAW, 480 eV, dipole correction) relaxed up to 6 Å on each side of the interface, and the same atoms of each slab alone, for up to three pairs of endings. The values are those of the pair with the highest work of separation less the cost of its two cuts, which is the potential's less what the bare slabs gain in DFT. Band edges are those of the unstrained bulk crystals in HSE06, plus any spin–orbit shift from r²SCAN in VASP, lined up by the atoms' potentials in each slab's middle, and followed to the interface along any field there.", "check_against_measurements": {"summary": "The valence offsets were compared with published measurements on 103 pairs, whatever face was measured, and the conduction offsets on 40, many of them derived from measured gaps. They were 0.91 and 0.93 eV off (root mean square). Half of the valence offsets were within 0.38 eV, but 19 missed by over 1 eV, and the worst by 3.9 eV. Sorted afterwards, those with a face that is said to be made neutral by a partly filled plane, or with a warning of a field, did no better than predicting no change, and those with a gap of over 6 eV were about 1.2 eV off. The work and the dipole are unchecked. About a fifth of the library was added after this comparison: most of its magnets, ordered alloys and semimetals, every crystal of over 24 atoms, and those with Pr, Nd or a noble gas.", "properties": {"valence offset": {"bar": "missed, with a mean error in a change of 0.92 eV, against a bar of 0.35 and 1.76 for predicting no change", "least_change_taken_as_resolved": "0.95 eV"}, "conduction offset": {"bar": "missed, with a mean error in a change of 0.70 eV, against a bar of 0.35 and 1.42 for predicting no change", "least_change_taken_as_resolved": "0.95 eV"}}}, "known_limit": "Our DFT code often warns that a k-mesh, which is shifted off Γ, lacks the crystal's symmetry. For 107 bulk crystals with that warning, the HSE06 gaps were within 0.1 eV of VASP's. Its effect on the slabs is untested.", "warnings": ["Nothing tests how far the two crystals would react in time, or whether this interface could be grown. Other faces, endings or oxygen contents can give very different values."], "caution": "Some of these results are doubtful; see the notes after them.", "substrate": {"formula": "AgAlS2", "space_group": "I-42d", "lattice_lengths_A": [5.707, 5.707, 10.278], "face": "(101)", "cells_in_the_ending": 1, "outer_planes_before_relaxing": "S, Al at 0.4 Å, S at 1.0 Å, Al at 1.7 Å", "on_the_relaxed_bare_face": "each element's outermost atom lies at a depth of 0.0 Å for S, 1.0 Å for Al and 2.8 Å for Ag", "hse06_gap_eV": 3.19, "r2scan_rvv10_gap_without_spin_orbit_coupling_eV": 2.51, "spin_orbit_coupling_included": true, "bare_ionisation_energy_eV": 6.98, "bare_electron_affinity_eV": 3.78}, "film": {"formula": "AgBr", "space_group": "Fm-3m", "lattice_lengths_A": [5.74, 5.74, 5.74], "face": "(100)", "cells_in_the_ending": 1, "outer_planes_before_relaxing": "AgBr, AgBr at 2.9 Å", "on_the_relaxed_bare_face": "each element's outermost atom lies at a depth of 0.0 Å for Br and 0.4 Å for Ag", "note": "The lattice lengths are the unstrained crystal's, and the bare levels the strained film's.", "hse06_gap_eV": 1.94, "r2scan_rvv10_gap_without_spin_orbit_coupling_eV": 1.24, "spin_orbit_coupling_included": true, "bare_ionisation_energy_eV": 6.07, "bare_electron_affinity_eV": 4.12}, "fit": "4 cells of AgBr(100) on 2 of AgAlS₂(101), with [001] along [010], in 67.1 Å² and 128 atoms; the film is strained by +2.4% and −0.6% in the plane and −0.6% along its normal", "values": {"valence_offset_eV": -0.12, "conduction_offset_eV": -1.36, "work_of_separation_J_per_m2": 0.63, "shortest_distance_across_A": 2.41, "interface_dipole_eV": -1.03, "alignment": "between types I and II, as the two valence edges are nearly level"}, "standard_errors": {}, "definitions": {"valence_offset_eV": "The film's valence edge less the substrate's.", "conduction_offset_eV": "The film's conduction edge less the substrate's.", "work_of_separation_J_per_m2": "The energy to part the interface into two relaxed slabs, with the film still strained.", "shortest_distance_across_A": "The shortest distance between an atom of the substrate and one of the film.", "interface_dipole_eV": "How far joining raises the film's levels against the substrate's, from where a common vacuum level puts them."}, "search": ["the learned potential PET-MAD, with D3's dispersion, relaxed 32 placings of 2 pairs of endings, and has a work of separation of 0.63 J/m² for this one", "AgAlS₂ ends, before relaxing and in one cell of its face, in S, Al at 0.4 Å, S at 1.0 Å, Al at 1.7 Å", "AgBr ends, before relaxing and in one cell of its face, in AgBr, AgBr at 2.9 Å"], "other_endings": ["in the same DFT with AgAlS₂ ending in Ag, S at 0.6 Å, Ag at 1.2 Å, S at 2.1 Å, which ranks 0.02 J/m² behind: valence offset +0.52 eV, conduction offset −0.72 eV, dipole −0.05 eV and work of separation 0.61 J/m², with a bare ionisation energy of 6.63 eV for AgAlS₂ and Ag–S nearest across (its joined cell's furthest atom, of Ag, moved 1.30 Å; less sure, for a rearranged joined cell)"], "bonding": "shortest distance across 2.41 Å (Br–Al, the film's atom first); contacts within 1.17 times their covalent radii and 0.7 Å of both atoms' shortest: Br–Al 3.0 per nm² at 2.41–2.42 Å, Ag–S 6.0 per nm² at 2.57–2.74 Å", "structure": {"cell_A": [[5.708, 0.0, 0.0], [0.0, 11.756, 0.0], [0.0, 0.0, 56.0]], "symbols": "Ag S Ag S Al S Al S Ag S Ag S Al S Al S Ag S Ag S Al S Al S Ag S Ag S Al S Al S Ag S Ag S Al S Al S Ag S Ag S Al S Al S Ag S Ag S Al S Al S Ag S Ag S Al S Al S Ag Br Ag Br Ag Br Ag Br Ag Br Ag Br Ag Br Ag Br Ag Br Ag Br Ag Br Ag Br Ag Br Ag Br Ag Br Ag Br Ag Br Ag Br Ag Br Ag Br Ag Br Ag Br Ag Br Ag Br Ag Br Ag Br Ag Br Ag Br Ag Br Ag Br Ag Br Ag Br", "substrate_atoms": 64, "positions_from_the_learned_potential_A": [[0.2, 1.15, 8.05], [2.0, 2.58, 7.58], [0.3, 3.89, 8.84], [4.16, 0.29, 9.38], [2.78, 2.11, 9.6], [4.01, 3.88, 10.32], [2.86, 5.72, 10.97], [1.43, 1.53, 11.36], [5.69, 3.45, 12.2], [1.68, 5.26, 12.83], [2.85, 1.2, 13.46], [4.28, 3.14, 14.3], [2.85, 4.83, 14.7], [1.18, 0.77, 15.33], [0.0, 2.58, 15.95], [1.43, 4.28, 16.35], [2.85, 0.34, 17.2], [4.53, 2.15, 17.82], [2.85, 3.97, 18.45], [1.43, 0.03, 19.29], [0.0, 1.72, 19.69], [1.18, 3.54, 20.32], [0.0, 5.35, 20.94], [4.27, 1.18, 21.33], [2.88, 3.14, 22.18], [4.55, 4.93, 22.83], [5.64, 0.83, 23.46], [1.41, 2.79, 24.22], [0.06, 4.54, 24.71], [4.08, 0.37, 25.37], [2.93, 2.23, 25.76], [4.3, 3.92, 26.34], [3.05, 7.03, 8.05], [4.86, 8.45, 7.58], [3.15, 9.77, 8.84], [1.3, 6.16, 9.38], [5.63, 7.99, 9.6], [1.15, 9.76, 10.32], [0.0, 11.6, 10.97], [4.29, 7.41, 11.36], [2.83, 9.33, 12.2], [4.53, 11.14, 12.83], [5.71, 7.08, 13.46], [1.43, 9.01, 14.3], [0.0, 10.71, 14.7], [4.03, 6.64, 15.33], [2.85, 8.46, 15.95], [4.28, 10.15, 16.35], [0.0, 6.21, 17.2], [1.68, 8.03, 17.82], [5.71, 9.85, 18.45], [4.28, 5.91, 19.29], [2.85, 7.6, 19.69], [4.03, 9.42, 20.32], [2.85, 11.23, 20.94], [1.44, 7.04, 21.34], [0.08, 9.02, 22.12], [1.68, 10.84, 22.82], [2.81, 6.69, 23.47], [4.26, 8.69, 24.13], [2.87, 10.38, 24.69], [1.22, 6.32, 25.37], [0.0, 8.15, 25.73], [1.39, 9.84, 26.32], [0.23, 0.19, 48.15], [3.08, 0.19, 48.42], [3.09, 0.19, 45.58], [0.23, 0.19, 45.38], [0.22, 0.18, 42.59], [3.07, 0.18, 42.59], [3.07, 0.18, 39.73], [0.22, 0.18, 39.73], [0.22, 0.18, 36.88], [3.07, 0.18, 36.88], [3.07, 0.18, 34.03], [0.22, 0.18, 34.03], [5.42, 11.51, 31.39], [2.58, 0.28, 31.27], [2.3, 10.89, 28.53], [4.99, 11.41, 28.75], [0.23, 6.07, 48.15], [3.08, 6.07, 48.42], [3.09, 6.07, 45.58], [0.23, 6.07, 45.38], [0.22, 6.06, 42.59], [3.07, 6.06, 42.59], [3.07, 6.06, 39.73], [0.22, 6.06, 39.73], [0.22, 6.06, 36.88], [3.07, 6.06, 36.88], [3.07, 6.06, 34.03], [0.22, 6.06, 34.03], [0.81, 5.61, 31.42], [3.62, 6.19, 31.22], [3.94, 5.17, 28.55], [1.18, 5.46, 28.75], [3.08, 3.13, 48.15], [0.23, 3.13, 48.42], [0.23, 3.13, 45.58], [3.09, 3.13, 45.38], [3.07, 3.12, 42.59], [0.22, 3.12, 42.59], [0.22, 3.12, 39.73], [3.07, 3.12, 39.73], [3.07, 3.12, 36.88], [0.22, 3.12, 36.88], [0.22, 3.12, 34.03], [3.07, 3.12, 34.03], [2.78, 3.37, 30.79], [5.6, 2.84, 31.15], [4.88, 2.47, 28.46], [1.92, 1.91, 27.9], [3.08, 9.0, 48.15], [0.23, 9.01, 48.42], [0.23, 9.01, 45.58], [3.09, 9.01, 45.38], [3.07, 9.0, 42.59], [0.22, 9.0, 42.59], [0.22, 9.0, 39.73], [3.07, 9.0, 39.73], [3.07, 9.0, 36.88], [0.22, 9.0, 36.88], [0.22, 9.0, 34.03], [3.07, 9.0, 34.03], [3.45, 9.28, 30.92], [0.61, 8.71, 31.13], [1.57, 8.2, 28.52], [4.37, 7.87, 27.71]], "relaxed_positions_A": [[0.2, 1.15, 8.05], [2.0, 2.58, 7.58], [0.3, 3.89, 8.84], [4.16, 0.29, 9.38], [2.78, 2.11, 9.6], [4.01, 3.88, 10.32], [2.86, 5.72, 10.97], [1.43, 1.53, 11.36], [5.69, 3.45, 12.2], [1.68, 5.26, 12.83], [2.85, 1.2, 13.46], [4.28, 3.14, 14.3], [2.85, 4.83, 14.7], [1.18, 0.77, 15.33], [0.0, 2.58, 15.95], [1.43, 4.28, 16.35], [2.85, 0.34, 17.2], [4.53, 2.15, 17.82], [2.85, 3.97, 18.45], [1.43, 0.03, 19.29], [0.0, 1.72, 19.69], [1.18, 3.54, 20.32], [0.0, 5.35, 20.94], [4.28, 1.17, 21.34], [2.88, 3.14, 22.17], [4.55, 4.93, 22.84], [5.63, 0.83, 23.47], [1.41, 2.79, 24.23], [0.06, 4.54, 24.71], [4.08, 0.37, 25.39], [2.92, 2.23, 25.76], [4.3, 3.9, 26.34], [3.05, 7.03, 8.05], [4.86, 8.45, 7.58], [3.15, 9.77, 8.84], [1.3, 6.16, 9.38], [5.63, 7.99, 9.6], [1.15, 9.76, 10.32], [0.0, 11.6, 10.97], [4.29, 7.41, 11.36], [2.83, 9.33, 12.2], [4.53, 11.14, 12.83], [5.71, 7.08, 13.46], [1.43, 9.01, 14.3], [0.0, 10.71, 14.7], [4.03, 6.64, 15.33], [2.85, 8.46, 15.95], [4.28, 10.15, 16.35], [0.0, 6.21, 17.2], [1.68, 8.03, 17.82], [5.71, 9.85, 18.45], [4.28, 5.91, 19.29], [2.85, 7.6, 19.69], [4.03, 9.42, 20.32], [2.85, 11.23, 20.94], [1.44, 7.03, 21.35], [0.08, 9.02, 22.1], [1.68, 10.84, 22.83], [2.8, 6.68, 23.48], [4.26, 8.69, 24.13], [2.87, 10.38, 24.69], [1.22, 6.32, 25.4], [-0.01, 8.15, 25.73], [1.39, 9.82, 26.34], [0.24, 0.19, 48.12], [3.09, 0.19, 48.39], [3.09, 0.19, 45.55], [0.24, 0.19, 45.35], [0.23, 0.18, 42.55], [3.08, 0.18, 42.55], [3.08, 0.18, 39.7], [0.23, 0.18, 39.7], [0.23, 0.18, 36.85], [3.08, 0.18, 36.85], [3.08, 0.18, 33.99], [0.23, 0.18, 33.99], [5.44, 11.53, 31.36], [2.59, 0.28, 31.25], [2.29, 10.92, 28.52], [4.99, 11.4, 28.73], [0.24, 6.07, 48.12], [3.09, 6.07, 48.39], [3.09, 6.07, 45.55], [0.24, 6.07, 45.35], [0.23, 6.06, 42.55], [3.08, 6.06, 42.55], [3.08, 6.06, 39.7], [0.23, 6.06, 39.7], [0.23, 6.06, 36.85], [3.08, 6.06, 36.85], [3.08, 6.06, 33.99], [0.23, 6.06, 33.99], [0.81, 5.64, 31.39], [3.62, 6.22, 31.2], [3.96, 5.17, 28.55], [1.19, 5.44, 28.74], [3.09, 3.13, 48.12], [0.24, 3.13, 48.39], [0.24, 3.13, 45.55], [3.1, 3.13, 45.35], [3.08, 3.12, 42.55], [0.23, 3.12, 42.55], [0.23, 3.12, 39.7], [3.08, 3.12, 39.7], [3.08, 3.12, 36.85], [0.23, 3.12, 36.85], [0.23, 3.12, 33.99], [3.08, 3.12, 33.99], [2.78, 3.36, 30.81], [5.58, 2.86, 31.12], [4.91, 2.45, 28.44], [1.95, 1.93, 27.94], [3.09, 9.01, 48.12], [0.24, 9.01, 48.39], [0.24, 9.01, 45.55], [3.1, 9.01, 45.35], [3.08, 9.0, 42.55], [0.23, 9.0, 42.55], [0.23, 9.0, 39.7], [3.08, 9.0, 39.7], [3.08, 9.0, 36.85], [0.23, 9.0, 36.85], [0.23, 9.0, 33.99], [3.08, 9.0, 33.99], [3.46, 9.27, 30.93], [0.64, 8.73, 31.09], [1.58, 8.19, 28.52], [4.38, 7.87, 27.74]], "largest_force_eV_per_A": 0.031}, "notes_on_the_results": {"warnings": ["The joined cell has rearranged, moving an atom of Br in AgBr by 1.8 Å, and another search could end elsewhere."]}, "run_times": ["structure search with the learned potential PET-MAD and D3 (128 atoms): 265 s on 16 vCPUs (AMD EPYC).", "r²SCAN+rVV10 potentials and edges of a bulk crystal in our DFT code, 2 runs (2 to 8 atoms): 5 s each on 16 vCPUs (AMD EPYC).", "HSE06 band edges of a bulk crystal in our DFT code, 2 runs (2 to 8 atoms): 5 to 9 s each on 16 vCPUs (AMD EPYC).", "r²SCAN+rVV10 relaxation of a slab in our DFT code, 5 runs (64 to 128 atoms): 63 to 453 s each on 16 vCPUs (AMD EPYC, Intel Xeon).", "r²SCAN+rVV10 single point of a slab in our DFT code, 5 runs (64 to 128 atoms): 42 to 226 s each on 16 vCPUs (Intel Xeon)."]}